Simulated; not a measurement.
{"series": "Core-level shifts of Se in crystalline InGaZnO₄, with Ga and Zn ordered in rows", "what_changes": "its site, its partner and the charge", "about": "These values are gathered from the members' own records, and the series may have further members that aren't given here. A pair of members is compared in the methods that have both. The methods disagree on it if two put it in opposite orders, each by more than any stated margin, and it's otherwise too close to tell if one is within that margin. Signs are counted likewise. A percentage is null where the mean size is within the margin. Agreement between methods doesn't show that they're right.", "quantities": [{"quantity": "its Se 3d shift, against the line of Se_O(0) in the same crystal, in eV", "methods_and_checks": ["Each is a ΔSCF shift in VASP, with a whole core hole, on r²SCAN's structure in a cell of 168 sites, and is positive for a higher binding energy. A small v is a vacancy. This method missed its lab check: r²SCAN's shifts of hosts' atoms were a mean 56% off those measured for the same bonds at surfaces, at interfaces and in films, mostly too large at charged defects and too small at neutral ones, and its shifts of guests were 89% off. That of Si–H in silicon had the wrong sign, and no metal's line was checked."], "members": [{"member": "Se_O(+2)", "note": "The Se has 1 O at 1.84 Å, 1 Zn at 2.32 Å and 2 Ga at 2.41 to 2.42 Å. The site of O that holds Se is of kind 2 of 4, which has 2 Ga at 1.90 Å and 2 Zn at 1.99 to 2.34 Å in the perfect crystal.", "r²SCAN": 2.85, "HSE06": 2.99, "PBEsol": 2.63}, {"member": "Se_O(+4)", "note": "The Se has 2 O at 1.78 to 1.85 Å, 3 In at 2.52 to 3.09 Å, 1 Ga at 2.77 Å and 1 Zn at 2.83 Å. The empty site of O is of kind 4 of 4, which has 1 Ga at 1.94 Å and 3 In at 2.21 to 2.23 Å in the perfect crystal.", "r²SCAN": 4.64, "HSE06": 4.91, "PBEsol": 4.27}], "agreement": {"margin": 0.1, "all methods": {"on_each_member's_sign": {"agree": 2, "disagree": 0}, "on_each_pair's_order": {"agree": 1, "disagree": 0}}, "HSE06 against r²SCAN": {"on_each_member's_sign": {"agree": 2, "disagree": 0}, "on_each_pair's_order": {"agree": 1, "disagree": 0}, "mean_difference": 0.205, "mean_absolute_difference_as_percent_of_the_mean_size": 5.5, "mean_absolute_difference_in_changes_between_members_as_percent_of_their_mean_size": 7.3}, "PBEsol against r²SCAN": {"on_each_member's_sign": {"agree": 2, "disagree": 0}, "on_each_pair's_order": {"agree": 1, "disagree": 0}, "mean_difference": -0.295, "mean_absolute_difference_as_percent_of_the_mean_size": 7.9, "mean_absolute_difference_in_changes_between_members_as_percent_of_their_mean_size": 8.4}}}]}